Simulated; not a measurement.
{"material": "R-3 ZnTiO₃(10-14) on I4/mcm Ba₃SiO₅(112)", "family": "junctions of semiconductors and insulators", "design": {"substrate": "Ba3SiO5", "film": "ZnTiO3", "fit": 1}, "method": "One abrupt interface between two stoichiometric slabs in vacuum, at 0 K, with the film strained to the substrate. Indices are on the axes of each space group's standard setting. Each crystal was relaxed beforehand in r²SCAN+rVV10 in VASP. The learned potential PET-MAD ranked its faces and endings, and with D3 chose the arrangement, and but for magnetic metals and some other magnets set the film's thinning and inner displacements and each slab's far face, which DFT holds as they are. r²SCAN+rVV10 in our DFT code (PAW, 480 eV, dipole correction) relaxed up to 6 Å on each side of the interface, and the same atoms of each slab alone, for up to three pairs of endings. The values are those of the pair with the highest work of separation less the cost of its two cuts, which is the potential's less what the bare slabs gain in DFT. Band edges are those of the unstrained bulk crystals in HSE06, plus any spin–orbit shift from r²SCAN in VASP, lined up by the atoms' potentials in each slab's middle, and followed to the interface along any field there.", "check_against_measurements": {"summary": "The valence offsets were compared with published measurements on 103 pairs, whatever face was measured, and the conduction offsets on 40, many of them derived from measured gaps. They were 0.91 and 0.93 eV off (root mean square). Half of the valence offsets were within 0.38 eV, but 19 missed by over 1 eV, and the worst by 3.9 eV. Sorted afterwards, those with a face that is said to be made neutral by a partly filled plane, or with a warning of a field, did no better than predicting no change, and those with a gap of over 6 eV were about 1.2 eV off. The work and the dipole are unchecked. About a fifth of the library was added after this comparison: most of its magnets, ordered alloys and semimetals, every crystal of over 24 atoms, and those with Pr, Nd or a noble gas.", "properties": {"valence offset": {"bar": "missed, with a mean error in a change of 0.92 eV, against a bar of 0.35 and 1.76 for predicting no change", "least_change_taken_as_resolved": "0.95 eV"}, "conduction offset": {"bar": "missed, with a mean error in a change of 0.70 eV, against a bar of 0.35 and 1.42 for predicting no change", "least_change_taken_as_resolved": "0.95 eV"}}}, "known_limit": "Our DFT code often warns that a k-mesh, which is shifted off Γ, lacks the crystal's symmetry. For 107 bulk crystals with that warning, the HSE06 gaps were within 0.1 eV of VASP's. Its effect on the slabs is untested.", "warnings": ["Nothing tests how far the two crystals would react in time, or whether this interface could be grown. Other faces, endings or oxygen contents can give very different values."], "caution": "Some of these results are doubtful; see the notes after them.", "substrate": {"formula": "Ba3SiO5", "space_group": "I4/mcm", "lattice_lengths_A": [7.252, 7.252, 11.241], "face": "(112)", "cells_in_the_ending": 1, "outer_planes_before_relaxing": "Ba₂O, BaO₂ at 1.3 Å, O at 1.6 Å, Si₂O₂ at 1.9 Å (the cut goes through a plane of Ba₄O₂, and leaves it partly filled, with Ba₂O)", "on_the_relaxed_bare_face": "each element's outermost atom lies at a depth of 0.0 Å for Ba, 0.2 Å for O and 1.7 Å for Si", "hse06_gap_eV": 4.94, "r2scan_rvv10_gap_without_spin_orbit_coupling_eV": 3.93, "spin_orbit_coupling_included": true, "bare_ionisation_energy_eV": 3.23, "bare_electron_affinity_eV": -1.71}, "film": {"formula": "ZnTiO3", "space_group": "R-3", "lattice_lengths_A": [5.069, 5.069, 13.822], "face": "(10-14)", "cells_in_the_ending": 1, "outer_planes_before_relaxing": "O, O₂ at 0.7 Å, ZnTi at 1.1 Å, ZnTi at 1.5 Å (the cut goes through a plane of O₂, and leaves it partly filled, with O)", "on_the_relaxed_bare_face": "each element's outermost atom lies at a depth of 0.0 Å for O, 0.9 Å for Ti and 1.2 Å for Zn", "note": "The lattice lengths are the unstrained crystal's, and the bare levels the strained film's.", "hse06_gap_eV": 4.76, "r2scan_rvv10_gap_without_spin_orbit_coupling_eV": 3.45, "spin_orbit_coupling_included": true, "bare_ionisation_energy_eV": 8.38, "bare_electron_affinity_eV": 3.62}, "fit": "2 cells of ZnTiO₃(10-14) on 1 of Ba₃SiO₅(112), with [20-2-1] along [11-1], in 78.0 Å² and 230 atoms; the film is strained by +2.1% and +1.1% in the plane and −1.6% along its normal", "values": {"valence_offset_eV": -3.42, "conduction_offset_eV": -3.6, "work_of_separation_J_per_m2": 0.77, "shortest_distance_across_A": 1.81, "interface_dipole_eV": 1.73, "alignment": "staggered (type II), with the lower conduction edge in ZnTiO₃ and the higher valence edge in Ba₃SiO₅"}, "standard_errors": {}, "definitions": {"valence_offset_eV": "The film's valence edge less the substrate's.", "conduction_offset_eV": "The film's conduction edge less the substrate's.", "work_of_separation_J_per_m2": "The energy to part the interface into two relaxed slabs, with the film still strained.", "shortest_distance_across_A": "The shortest distance between an atom of the substrate and one of the film.", "interface_dipole_eV": "How far joining raises the film's levels against the substrate's, from where a common vacuum level puts them."}, "search": ["the learned potential PET-MAD, with D3's dispersion, relaxed 32 placings, and has a work of separation of 0.92 J/m² for this one", "Ba₃SiO₅ ends, before relaxing and in one cell of its face, in Ba₂O, BaO₂ at 1.3 Å, O at 1.6 Å, Si₂O₂ at 1.9 Å (the cut goes through a plane of Ba₄O₂, and leaves it partly filled, with Ba₂O)", "ZnTiO₃ ends, before relaxing and in one cell of its face, in O, O₂ at 0.7 Å, ZnTi at 1.1 Å, ZnTi at 1.5 Å (the cut goes through a plane of O₂, and leaves it partly filled, with O)"], "other_endings": [], "bonding": "shortest distance across 1.81 Å (Ti–O, the film's atom first); contacts within 1.17 times their covalent radii and 0.7 Å of both atoms' shortest: Ti–O 1.3 per nm² at 1.81 Å, O–Ba 10.3 per nm² at 2.72–3.28 Å, Zn–Ba 1.3 per nm² at 3.24 Å, Ti–Ba 1.3 per nm² at 3.55 Å", "structure": {"cell_A": [[7.608, 0.0, 0.0], [0.0, 10.256, 0.0], [0.0, 0.0, 51.84]], "symbols": "Ba Ba O O O Ba O Si Si O O O Ba O O O Ba Ba Ba Ba O O O Ba O Si Si O O O Ba O O O Ba Ba Ba Ba O O O Ba O Si Si O O O Ba O O O Ba Ba Ba Ba O O O Ba O Si Si O O O Ba O O O Ba Ba Ba Ba O O O Ba O Si Si O O O Ba O O O Ba Ba O O O Ti Zn Zn Ti O O O O O O Ti Zn Zn Ti O O O O O O Ti Zn Zn Ti O O O O O O Ti Zn Zn Ti O O O O O O Ti Zn Zn Ti O O O O O O Ti Zn Zn Ti O O O O O O Ti Zn Zn Ti O O O O O O Ti Zn Zn Ti O O O O O O Ti Zn Zn Ti O O O O O O Ti Zn Zn Ti O O O O O O Ti Zn Zn Ti O O O O O O Ti Zn Zn Ti O O O O O O Ti Zn Zn Ti O O O O O O Ti Zn Zn Ti O O O", "substrate_atoms": 90, "positions_from_the_learned_potential_A": [[4.02, 5.11, 6.92], [6.89, 0.66, 6.76], [4.86, 2.61, 6.96], [6.08, 6.34, 8.02], [6.07, 8.96, 7.87], [0.96, 7.55, 7.9], [3.69, 7.57, 8.04], [5.27, 7.68, 8.47], [5.23, 2.58, 8.54], [1.15, 0.05, 8.22], [1.86, 5.06, 8.18], [6.86, 2.46, 8.72], [1.88, 2.54, 8.81], [4.63, 3.93, 9.27], [4.53, 1.31, 9.3], [5.25, 7.79, 10.11], [6.91, 10.25, 10.38], [6.91, 5.06, 10.31], [3.13, 9.6, 10.16], [3.14, 5.84, 10.38], [0.89, 7.67, 10.55], [1.75, 1.25, 11.5], [1.76, 3.87, 11.5], [4.35, 2.55, 11.73], [7.04, 2.58, 11.91], [1.04, 2.56, 12.19], [1.04, 7.69, 12.19], [4.85, 5.13, 12.19], [4.85, -0.0, 12.19], [2.66, 7.69, 12.5], [5.32, 7.69, 12.71], [0.32, 9.01, 12.86], [0.32, 6.38, 12.86], [1.2, 2.56, 13.83], [2.77, 5.13, 14.09], [2.77, -0.0, 14.09], [6.58, 4.43, 14.09], [6.58, 0.7, 14.09], [4.34, 2.56, 14.35], [5.23, 6.38, 15.32], [5.23, 9.01, 15.32], [0.22, 7.69, 15.47], [2.89, 7.69, 15.67], [4.5, 7.69, 15.98], [4.5, 2.56, 15.98], [0.7, -0.0, 15.98], [0.7, 5.13, 15.98], [6.11, 2.56, 16.29], [1.17, 2.56, 16.5], [3.77, 3.88, 16.64], [3.77, 1.25, 16.64], [4.66, 7.69, 17.62], [6.23, -0.0, 17.88], [6.23, 5.13, 17.88], [2.42, 9.56, 17.88], [2.42, 5.83, 17.88], [0.19, 7.69, 18.14], [1.07, 1.25, 19.11], [1.07, 3.88, 19.11], [3.68, 2.56, 19.25], [6.34, 2.56, 19.46], [0.34, 2.56, 19.78], [0.32, 7.69, 19.78], [4.15, 5.14, 19.68], [4.19, 10.25, 19.64], [1.93, 7.67, 20.13], [4.63, 7.72, 20.29], [7.2, 9.0, 20.43], [7.19, 6.38, 20.43], [0.5, 2.61, 21.41], [2.0, 5.09, 21.71], [2.07, 0.09, 21.66], [5.82, 4.39, 21.56], [5.91, 0.69, 21.82], [3.66, 2.43, 21.82], [4.32, 6.41, 22.78], [4.5, 9.0, 22.71], [7.22, 7.65, 23.18], [2.29, 7.89, 23.8], [3.87, 7.78, 23.54], [3.65, 2.52, 23.47], [0.14, 10.21, 23.44], [7.3, 5.13, 23.46], [5.25, 2.64, 23.86], [0.38, 2.86, 24.29], [2.86, 3.88, 23.9], [2.83, 1.27, 24.09], [4.75, 7.69, 25.05], [4.95, 4.99, 24.97], [1.54, 9.85, 25.34], [4.61, 8.71, 45.08], [7.3, 9.54, 44.38], [3.5, 5.95, 44.41], [5.55, 4.91, 44.13], [1.82, 5.04, 43.9], [7.58, 7.78, 43.56], [4.01, 7.58, 43.8], [5.87, 6.75, 43.59], [2.21, 8.33, 43.42], [5.0, 9.2, 42.59], [1.0, 6.18, 42.5], [3.73, 6.98, 41.76], [0.09, 8.59, 41.66], [2.05, 7.73, 41.48], [5.83, 7.72, 41.35], [4.2, 5.15, 41.09], [0.46, 5.17, 40.99], [2.38, 9.43, 40.76], [6.37, 5.91, 40.71], [1.43, 6.73, 39.98], [5.15, 8.76, 39.81], [0.19, 9.59, 39.09], [4.21, 6.06, 39.07], [6.1, 5.2, 38.79], [2.39, 5.21, 38.71], [0.67, 7.75, 38.4], [4.56, 7.76, 38.32], [6.45, 6.89, 38.04], [2.86, 8.49, 38.02], [5.51, 9.33, 37.3], [1.63, 6.19, 37.14], [4.27, 7.03, 36.41], [0.68, 8.63, 36.4], [2.57, 7.77, 36.11], [6.47, 7.77, 36.04], [4.75, 5.19, 35.73], [1.04, 5.19, 35.65], [2.93, 9.46, 35.36], [6.95, 5.93, 35.35], [1.99, 6.76, 34.63], [5.71, 8.76, 34.46], [0.75, 9.59, 33.74], [4.77, 6.06, 33.73], [6.66, 5.2, 33.44], [2.95, 5.21, 33.36], [1.23, 7.75, 33.05], [5.12, 7.76, 32.98], [7.02, 6.89, 32.69], [3.42, 8.49, 32.68], [6.07, 9.3, 31.98], [2.2, 6.24, 31.75], [4.87, 7.04, 31.01], [1.21, 8.65, 30.99], [3.16, 7.8, 30.79], [6.95, 7.87, 30.57], [5.41, 5.21, 30.46], [1.58, 5.26, 30.25], [3.46, 9.51, 30.08], [7.53, 6.09, 29.82], [2.74, 6.76, 29.23], [6.14, 8.99, 29.15], [1.23, 9.72, 28.37], [5.42, 6.42, 27.59], [7.36, 5.6, 27.81], [3.65, 5.18, 28.2], [1.9, 7.94, 27.93], [5.19, 8.11, 26.78], [0.59, 6.9, 27.01], [3.6, 8.88, 27.25], [6.56, 9.32, 26.57], [4.61, 3.59, 45.08], [7.3, 4.42, 44.38], [3.5, 0.82, 44.41], [5.55, 10.03, 44.13], [1.82, 10.17, 43.9], [7.58, 2.65, 43.56], [4.01, 2.45, 43.8], [5.87, 1.63, 43.59], [2.21, 3.2, 43.42], [5.0, 4.08, 42.59], [1.0, 1.06, 42.5], [3.73, 1.86, 41.76], [0.09, 3.46, 41.66], [2.05, 2.6, 41.48], [5.83, 2.6, 41.35], [4.2, 0.02, 41.09], [0.46, 0.05, 40.99], [2.38, 4.3, 40.76], [6.37, 0.78, 40.71], [1.43, 1.6, 39.98], [5.15, 3.63, 39.81], [0.19, 4.47, 39.09], [4.21, 0.94, 39.07], [6.1, 0.07, 38.79], [2.39, 0.08, 38.71], [0.67, 2.62, 38.4], [4.56, 2.63, 38.32], [6.45, 1.77, 38.04], [2.86, 3.36, 38.02], [5.51, 4.2, 37.3], [1.63, 1.07, 37.14], [4.27, 1.9, 36.41], [0.68, 3.5, 36.4], [2.57, 2.64, 36.11], [6.47, 2.64, 36.04], [4.75, 0.06, 35.73], [1.04, 0.06, 35.65], [2.93, 4.33, 35.36], [6.95, 0.8, 35.35], [1.99, 1.63, 34.63], [5.71, 3.63, 34.46], [0.75, 4.47, 33.74], [4.77, 0.94, 33.73], [6.66, 0.07, 33.44], [2.95, 0.08, 33.36], [1.23, 2.62, 33.05], [5.12, 2.63, 32.98], [7.02, 1.77, 32.69], [3.42, 3.36, 32.68], [6.09, 4.17, 31.97], [2.18, 1.12, 31.77], [4.82, 1.91, 31.04], [1.24, 3.58, 30.97], [3.15, 2.68, 30.8], [7.01, 2.69, 30.74], [5.33, 0.07, 30.48], [1.51, 0.1, 30.3], [3.57, 4.37, 30.09], [7.49, 0.91, 30.03], [2.55, 1.69, 29.23], [6.3, 3.81, 29.22], [1.5, 4.62, 28.33], [5.32, 1.14, 28.19], [6.99, 0.03, 28.1], [3.62, 0.26, 28.29], [1.34, 2.74, 28.12], [5.87, 2.92, 27.7], [7.6, 1.75, 27.26], [4.28, 3.64, 27.24], [6.91, 4.23, 26.67]], "relaxed_positions_A": [[4.02, 5.11, 6.92], [6.89, 0.66, 6.76], [4.86, 2.61, 6.96], [6.08, 6.34, 8.02], [6.07, 8.96, 7.87], [0.96, 7.55, 7.9], [3.69, 7.57, 8.04], [5.27, 7.68, 8.47], [5.23, 2.58, 8.54], [1.15, 0.05, 8.22], [1.86, 5.06, 8.18], [6.86, 2.46, 8.72], [1.88, 2.54, 8.81], [4.63, 3.93, 9.27], [4.53, 1.31, 9.3], [5.25, 7.79, 10.11], [6.91, 10.25, 10.38], [6.91, 5.06, 10.31], [3.13, 9.6, 10.16], [3.14, 5.84, 10.38], [0.89, 7.67, 10.55], [1.75, 1.25, 11.5], [1.76, 3.87, 11.5], [4.35, 2.55, 11.73], [7.04, 2.58, 11.91], [1.04, 2.56, 12.19], [1.04, 7.69, 12.19], [4.85, 5.13, 12.19], [4.85, 0.0, 12.19], [2.66, 7.69, 12.5], [5.32, 7.69, 12.71], [0.32, 9.01, 12.86], [0.32, 6.38, 12.86], [1.2, 2.56, 13.83], [2.77, 5.13, 14.09], [2.77, 0.0, 14.09], [6.58, 4.43, 14.09], [6.58, 0.7, 14.09], [4.34, 2.56, 14.35], [5.23, 6.38, 15.32], [5.23, 9.01, 15.32], [0.22, 7.69, 15.47], [2.89, 7.69, 15.67], [4.5, 7.69, 15.98], [4.5, 2.56, 15.98], [0.7, 0.0, 15.98], [0.7, 5.13, 15.98], [6.11, 2.56, 16.29], [1.17, 2.56, 16.5], [3.77, 3.88, 16.64], [3.77, 1.25, 16.64], [4.66, 7.69, 17.62], [6.23, 0.0, 17.88], [6.23, 5.13, 17.88], [2.42, 9.56, 17.88], [2.42, 5.83, 17.88], [0.19, 7.69, 18.14], [1.07, 1.25, 19.11], [1.07, 3.88, 19.11], [3.68, 2.56, 19.25], [6.34, 2.56, 19.46], [0.35, 2.56, 19.78], [0.32, 7.7, 19.78], [4.11, 5.13, 19.75], [4.18, 10.26, 19.7], [1.91, 7.68, 20.17], [4.62, 7.73, 20.27], [7.19, 9.0, 20.43], [7.19, 6.38, 20.44], [0.5, 2.6, 21.41], [2.03, 5.09, 21.66], [2.06, 0.1, 21.61], [5.82, 4.38, 21.54], [5.89, 0.69, 21.8], [3.67, 2.43, 21.83], [4.33, 6.41, 22.79], [4.47, 9.0, 22.72], [7.22, 7.64, 23.07], [2.29, 7.85, 23.83], [3.86, 7.77, 23.54], [3.65, 2.52, 23.48], [0.14, 10.19, 23.44], [7.25, 5.14, 23.51], [5.24, 2.62, 23.9], [0.38, 2.86, 24.23], [2.87, 3.89, 23.9], [2.82, 1.28, 24.09], [4.75, 7.68, 25.06], [4.97, 4.98, 24.94], [1.54, 9.84, 25.29], [4.62, 8.74, 45.08], [7.31, 9.57, 44.38], [3.5, 5.97, 44.41], [5.55, 4.93, 44.13], [1.82, 5.06, 43.9], [7.58, 7.8, 43.56], [4.01, 7.6, 43.8], [5.87, 6.78, 43.59], [2.22, 8.35, 43.42], [5.0, 9.23, 42.59], [1.01, 6.21, 42.5], [3.73, 7.01, 41.76], [0.09, 8.61, 41.66], [2.05, 7.75, 41.48], [5.84, 7.75, 41.36], [4.2, 5.17, 41.09], [0.47, 5.2, 40.99], [2.38, 9.45, 40.76], [6.37, 5.93, 40.71], [1.43, 6.75, 39.98], [5.15, 8.78, 39.81], [0.19, 9.62, 39.09], [4.21, 6.09, 39.07], [6.1, 5.22, 38.79], [2.39, 5.23, 38.71], [0.67, 7.77, 38.4], [4.57, 7.78, 38.32], [6.46, 6.92, 38.04], [2.87, 8.51, 38.03], [5.51, 9.35, 37.3], [1.63, 6.22, 37.14], [4.28, 7.05, 36.42], [0.69, 8.65, 36.4], [2.58, 7.79, 36.12], [6.47, 7.79, 36.04], [4.76, 5.21, 35.73], [1.04, 5.21, 35.65], [2.94, 9.48, 35.37], [6.95, 5.95, 35.35], [1.99, 6.78, 34.63], [5.72, 8.78, 34.47], [0.75, 9.62, 33.74], [4.77, 6.09, 33.73], [6.66, 5.22, 33.44], [2.95, 5.23, 33.37], [1.23, 7.77, 33.06], [5.13, 7.78, 32.98], [7.02, 6.92, 32.69], [3.43, 8.51, 32.68], [6.07, 9.34, 32.0], [2.2, 6.25, 31.76], [4.88, 7.06, 31.04], [1.22, 8.66, 31.02], [3.16, 7.81, 30.78], [6.98, 7.87, 30.57], [5.4, 5.22, 30.46], [1.58, 5.27, 30.25], [3.47, 9.53, 30.1], [7.52, 6.08, 29.85], [2.71, 6.78, 29.25], [6.18, 9.01, 29.2], [1.24, 9.72, 28.4], [5.38, 6.38, 27.64], [7.32, 5.58, 27.84], [3.66, 5.18, 28.19], [1.9, 7.94, 27.9], [5.18, 8.07, 26.78], [0.54, 6.9, 27.06], [3.6, 8.84, 27.26], [6.54, 9.32, 26.58], [4.62, 3.61, 45.08], [7.31, 4.44, 44.38], [3.5, 0.84, 44.41], [5.55, 10.06, 44.13], [1.82, 10.19, 43.9], [7.58, 2.67, 43.56], [4.01, 2.47, 43.8], [5.87, 1.65, 43.59], [2.22, 3.22, 43.42], [5.0, 4.1, 42.59], [1.01, 1.08, 42.5], [3.73, 1.88, 41.76], [0.09, 3.49, 41.66], [2.05, 2.62, 41.48], [5.84, 2.62, 41.36], [4.2, 0.04, 41.09], [0.47, 0.07, 40.99], [2.38, 4.33, 40.76], [6.37, 0.8, 40.71], [1.43, 1.62, 39.98], [5.15, 3.65, 39.81], [0.19, 4.49, 39.09], [4.21, 0.96, 39.07], [6.1, 0.1, 38.79], [2.39, 0.1, 38.71], [0.67, 2.65, 38.4], [4.57, 2.65, 38.32], [6.46, 1.79, 38.04], [2.87, 3.38, 38.03], [5.51, 4.22, 37.3], [1.63, 1.09, 37.14], [4.28, 1.93, 36.42], [0.69, 3.52, 36.4], [2.58, 2.66, 36.12], [6.47, 2.66, 36.04], [4.76, 0.08, 35.73], [1.04, 0.09, 35.65], [2.94, 4.35, 35.37], [6.95, 0.82, 35.35], [1.99, 1.66, 34.63], [5.72, 3.65, 34.47], [0.75, 4.49, 33.74], [4.77, 0.96, 33.73], [6.66, 0.1, 33.44], [2.95, 0.1, 33.37], [1.23, 2.65, 33.06], [5.13, 2.65, 32.98], [7.02, 1.79, 32.69], [3.43, 3.38, 32.68], [6.1, 4.2, 31.98], [2.19, 1.14, 31.78], [4.83, 1.94, 31.06], [1.25, 3.59, 30.99], [3.15, 2.68, 30.78], [7.03, 2.72, 30.72], [5.35, 0.1, 30.46], [1.51, 0.11, 30.29], [3.56, 4.39, 30.09], [7.5, 0.93, 30.06], [2.56, 1.7, 29.23], [6.28, 3.83, 29.21], [1.49, 4.62, 28.35], [5.33, 1.12, 28.24], [6.99, 0.02, 28.08], [3.61, 0.24, 28.28], [1.38, 2.75, 28.07], [5.85, 2.91, 27.69], [7.6, 1.74, 27.29], [4.25, 3.59, 27.27], [6.9, 4.21, 26.69]], "largest_force_eV_per_A": 0.051}, "notes_on_the_results": {"warnings": ["Ba₃SiO₅'s bare levels, and so the dipole, are those of its partly filled plane, and may be far from a real surface's. So may the line-up, where the crystals hardly bond.", "ZnTiO₃'s bare levels, and so the dipole, are those of its partly filled plane, and may be far from a real surface's. So may the line-up, where the crystals hardly bond."]}, "run_times": ["structure search with the learned potential PET-MAD and D3 (230 atoms): 832 s on 16 vCPUs (AMD EPYC).", "r²SCAN+rVV10 potentials and edges of a bulk crystal in our DFT code, 2 runs (10 to 18 atoms): 9 to 10 s each on 16 vCPUs (AMD EPYC).", "HSE06 band edges of a bulk crystal in our DFT code, 2 runs (10 to 18 atoms): 10 to 22 s each on 16 vCPUs (AMD EPYC, Intel Xeon).", "r²SCAN+rVV10 relaxation of a slab in our DFT code, 3 runs (90 to 230 atoms): 90 to 554 s each on 16 vCPUs (AMD EPYC, Intel Xeon).", "r²SCAN+rVV10 single point of a slab in our DFT code, 3 runs (90 to 230 atoms): 46 to 386 s each on 16 vCPUs (AMD EPYC, Intel Xeon)."]}